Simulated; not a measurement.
{"formula": "Hf3Mn2Al6", "space_group": "Pmmn", "property": "altermagnetism and spin splitting", "method": {"name": "r²SCAN", "program": "dft", "known_error": "Its classing of a given order agreed with a second analysis for all 137 antiferromagnets in our tests, so it is as sure as the calculated order and structure."}, "notes": ["The values leave out spin–orbit coupling.", "The remaining notes are on the crystal's structure and ground state.", "r²SCAN can give a metal moments that are too large, or that the real one lacks, and can choose the wrong order."], "structure": {"origin_choice": 2, "cell": {"a": 5.387, "b": 8.787, "c": 7.77}, "sites": [["Hf", "2a", 0.25, 0.25, 0.2198], ["Hf", "4e", 0.25, 0.5338, 0.6507], ["Mn", "4c", 0, 0, 0], ["Al", "2a", 0.25, 0.25, 0.8614], ["Al", "2b", 0.25, 0.75, 0.9441], ["Al", "4e", 0.25, 0.5668, 0.2635], ["Al", "4f", 0.0105, 0.25, 0.5436]], "relaxed_in": "r²SCAN", "starting_structure": "a guess, made by putting other elements into another crystal's structure, and relaxing or resizing it with learned potentials"}, "values": {"is_altermagnet": false, "largest_spin_moment_within_a_sphere_μB": 2.98, "best_other_order_less_best_altermagnet_meV_per_magnetic_atom": -36}, "ground_state": {"method": "r²SCAN", "program": "dft", "energy_above_hull_meV_per_atom": 60, "magnetic_order": "antiferromagnetic"}, "notes_on_the_results": {"notes": ["In the calculated order, spins are parallel out to 6.95 Å, and opposed in all of the Mn–Mn pairs at 7.77 Å and in none at 8.08 Å. The real crystal's pattern can be another.", "It isn't an altermagnet, since a translation takes one spin's atoms to the other's, which makes the two spins' bands the same at every k-point. Of the orders that were searched, the best altermagnet lies 36 meV per Mn higher. That compares the best order of each sort on the structure and k-points of the search's rougher runs, and so leaves out what each gains by relaxing."]}}